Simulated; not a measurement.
{"property": "segregation of a dopant, solute or vacancy to a planar fault", "host": "AlAs", "host_structure": "zinc-blende", "fault": "antiphase boundary on (1 1 0)", "guest": "Mg on a site of Al, at a charge of −1", "series": ["Guests on sites of Al at the antiphase boundary on (1 1 0) in zinc-blende AlAs"], "definition": "A segregation energy is that of the cell with the guest at a site, less that with it at the reference, 9.1 Å from the fault's middle. A negative one means that the fault binds the guest. The two elements change places across the boundary, so that as built like atoms bond, as many of each. As the clean fault relaxed, its two sides moved 0.4 Å sideways from the ideal structure's. The cell has a uniform background of opposite charge, and no free carriers. The record is for this charge alone, which needn't be the stable one.", "method": "r²SCAN, with plane waves and PAW, in a fixed periodic cell of 216 sites, in which the faults lie 18 Å apart and the guest 11.4 Å from its images. The learned potential PET-MAD, which knows no charge, relaxed 20 starts, with the guest or its neighbours pushed off each site. r²SCAN relaxed every atom, from each ideal site, shaken and without symmetry. The plane waves faded out smoothly about a cutoff of 390 eV, with Gaussian smearing of 0.01 eV, and energies are taken to zero width. The k-mesh was 2×2×1, shifted off Γ. The DFT code's search for lower electronic states ran on each final structure, and included magnetic ones. HSE06 and PBEsol repeated the main sites as single points on r²SCAN's structures, at 300 and 300 eV. The structures were scaled by 0.999 for PBEsol, which brings the pure host to that functional's own volume. There is no spin–orbit coupling, and no vibration or temperature. Neighbours are listed out to 3.00 Å, or to 1.22 times the nearest one's distance if that is more.", "known_errors": "No segregation energy has been checked against a measurement. Wider or longer cells moved ten guests' energies by 0.003 eV (3%) on average, and at most by 0.019. A search with about three times the starts, and harder shakes, changed one of 32 cases drawn at random by over 0.01 eV: an interstitial H, by 0.08. None of those guests had a lone pair.", "doubts": ["Some of these results are doubtful; see the notes after them."], "segregation_energy_on_the_site_nearest_the_fault's_middle_eV": {"r2SCAN": 0.656, "HSE06": 0.606, "PBEsol": 0.531}, "agreement": "The methods agree on the sign. They span 0.125, or 21% of their mean size.", "lowest_site_near_the_fault": {"height_ang": -3.05, "segregation_energy_eV": {"r2SCAN": -0.086, "HSE06": -0.095, "PBEsol": -0.093}}, "sites": [{"height_ang": -0.99, "segregation_energy_eV": {"r2SCAN": 0.656, "HSE06": 0.606, "PBEsol": 0.531}, "r2SCAN": {"without_the_guest": {"neighbours_ang": "1 As at 2.462, 2 As at 2.484, 1 Al at 2.539"}, "neighbours_ang": "1 As at 2.549, 2 As at 2.558, 1 Al at 2.615", "move_off_the_site_ang": 0.06, "gap_on_a_mesh_that_misses_the_band_edges_eV": 0.8}}, {"height_ang": -3.05, "segregation_energy_eV": {"r2SCAN": -0.086, "HSE06": -0.095, "PBEsol": -0.093}, "r2SCAN": {"without_the_guest": {"neighbours_ang": "2 As at 2.451, 1 As at 2.470, 1 As at 2.492"}, "neighbours_ang": "2 As at 2.546, 1 As at 2.572, 1 As at 2.586", "move_off_the_site_ang": 0.02, "gap_on_a_mesh_that_misses_the_band_edges_eV": 1.22}}, {"height_ang": -5.09, "segregation_energy_eV": {"r2SCAN": 0.028}, "r2SCAN": {"without_the_guest": {"neighbours_ang": "1 As at 2.444, 3 As at 2.457"}, "neighbours_ang": "3 As at 2.546, 1 As at 2.550", "move_off_the_site_ang": 0.0, "gap_on_a_mesh_that_misses_the_band_edges_eV": 1.3}}, {"height_ang": -7.07, "segregation_energy_eV": {"r2SCAN": -0.065}, "r2SCAN": {"without_the_guest": {"neighbours_ang": "2 As at 2.458, 2 As at 2.467"}, "neighbours_ang": "2 As at 2.551, 1 As at 2.566, 1 As at 2.572", "move_off_the_site_ang": 0.02, "gap_on_a_mesh_that_misses_the_band_edges_eV": 1.42}}, {"height_ang": 9.09, "role": "the reference", "stands_at_eV": 0.0, "r2SCAN": {"without_the_guest": {"neighbours_ang": "2 As at 2.453, 2 As at 2.460"}, "neighbours_ang": "4 As at 2.550", "move_off_the_site_ang": 0.0, "gap_on_a_mesh_that_misses_the_band_edges_eV": 1.5}}], "clean_fault_r2SCAN": {"energy_mJ_per_m2": 978, "expansion_along_the_normal_ang": 0.1, "volume_for_each_site_ang3": 23.02}, "perfect_crystal_r2SCAN": {"space_group": "F-43m (216)", "unstrained_cell_to_which_the_indices_refer": {"a_ang": 5.679, "b_ang": 5.679, "c_ang": 5.679, "alpha": 90.0, "beta": 90.0, "gamma": 90.0}, "bulk_modulus_at_fixed_shape_and_sites_GPa": 76, "unstrained_gap_eV": 1.81}, "structures_r2SCAN": {"about": "The atoms are those nearest the guest, in Å from it, with z along the fault's normal.", "cell_ang": [[0.0, 11.358, 0.0], [-12.047, 0.0, 0.0], [0.0, 0.0, 36.341]], "at_a_height_of_-0.99_ang": ["Mg 0.000 0.000 0.000", "As 0.002 -1.369 -2.150", "As 2.074 1.498 -0.045", "As -2.073 1.498 -0.045", "Al 0.000 -1.657 2.023", "Al -1.990 -2.724 -2.021", "Al 1.994 -2.724 -2.021", "As -2.022 2.617 2.133", "As 2.024 2.617 2.133", "Al -4.000 -0.006 0.053", "Al 4.001 -0.006 0.054", "Al 0.001 0.083 -4.062", "Al -2.035 2.989 -1.989", "Al 2.037 2.989 -1.989", "As 0.001 -0.368 4.150", "As 2.016 -3.119 2.151", "As -2.015 -3.120 2.151", "Al 0.001 4.050 2.031"], "at_the_reference": ["Mg 0.000 0.000 0.000", "As 2.072 -1.485 0.000", "As -2.072 -1.485 0.000", "As 0.000 1.479 -2.078", "As 0.000 1.479 2.078", "Al 0.000 0.024 -4.002", "Al 0.000 0.024 4.002", "Al 4.006 -0.037 0.000", "Al -4.006 -0.037 0.000", "Al 1.994 2.846 -2.039", "Al 1.994 2.846 2.039", "Al -1.993 2.846 -2.039", "Al -1.993 2.846 2.039", "Al 2.030 -2.858 -1.996", "Al 2.030 -2.858 1.996", "Al -2.029 -2.858 -1.996", "Al -2.029 -2.858 1.996"]}, "notes_on_the_results": {"doubts": ["The two farthest sites differ by 0.065 eV, or 10% of the largest energy near the fault, so the reference is that uncertain."]}, "run_times": ["r²SCAN relaxation of the perfect crystal, in the DFT code (2 atoms): 7 s on 8 vCPUs (AMD EPYC).", "a search of a boundary's structures on the learned potential PET-MAD (36 atoms): 32 s on 16 vCPUs (AMD EPYC).", "r²SCAN relaxation of a fault, with single points of it and of the perfect crystal, in the DFT code (36 atoms): 266 s on 16 vCPUs (AMD EPYC).", "a search of a guest's sites and forms on the learned potential PET-MAD (216 atoms): 106 s on 16 vCPUs (AMD EPYC).", "r²SCAN runs of the wide cell without a guest, in the DFT code, 2 runs (216 atoms): 43 to 139 s each on 16 vCPUs (AMD EPYC, AMD EPYC 9755).", "r²SCAN relaxation and single point of a guest at one site, in the DFT code, 5 runs (216 atoms): 451 to 1,045 s each on 16 vCPUs (AMD EPYC, Intel Xeon).", "HSE06 single points on r²SCAN's structures, in the DFT code (216 atoms): 65 s on one H100.", "PBEsol search for the perfect crystal's volume, in the DFT code (2 atoms): 4 s on 8 vCPUs (AMD EPYC).", "PBEsol single points on r²SCAN's structures, in the DFT code, 3 runs (216 atoms): 242 to 298 s each on 16 vCPUs (Intel Xeon 6975P-C)."]}